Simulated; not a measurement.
{"formula": "Al2GeS4", "space_group": "Cccm", "property": "orbital make-up of the electronic states", "method": {"name": "r²SCAN, with Löwdin's projections of the states", "program": "our DFT code", "known_error": "In our tests on 61 crystals, our DFT code and VASP agreed within 0.05 eV on a centre and 1 point on a share nine times in ten, but another choice of orbitals often changes a share by 10 to 60% of itself, and typically moves a centre by 0.1 eV, or by 0.3 for an early metal's d and 0.7 for a metal's p."}, "notes": ["Our DFT code projects the states on free atoms' orbitals, made orthogonal by Löwdin's method, and our own script averages over energy, so counts and shares are approximate.", "A shell's centre is the mean energy of the middle 80% of its filled states, over all its element's atoms, and its marks are the means around their 10% and 90% points. Its count includes its share of the bonds, so a formally empty shell has one too.", "Energies are from the valence-band top, and states are counted down to −17 eV. A shell may have gaps between its marks, so its centre is a mean and needn't be a level. Weight in a distant band can pull a mark far out, and the centre too.", "The shares of the highest filled and the lowest empty state are means over any states that are degenerate with them. Those within 0.3 eV can differ, since a flatter band nearby can outweigh that state.", "The rest of the states lies in shells that aren't named, such as most elements' outer s, or in no orbital, as between the atoms.", "The remaining notes are on the crystal's structure and ground state.", "The gap in r²SCAN is typically 20 to 30% too narrow, by our tests."], "structure": {"cell": {"a": 5.944, "b": 9.948, "c": 9.92}, "sites": [["Al", "8l", 0.0016, 0.265, 0], ["Ge", "4a", 0, 0, 0.25], ["S", "8k", 0.25, 0.25, 0.1719], ["S", "8l", 0.2266, 0.9201, 0]], "relaxed_in": "r²SCAN", "starting_structure": "a guess, made by putting other elements into another crystal's structure, and relaxing or resizing it with learned potentials"}, "values": {"filled_shells": {"Al 3p": {"electrons_per_atom": 1.6, "centre_eV": null, "lower_mark_eV": null, "upper_mark_eV": -1.5}, "Ge 4s": {"electrons_per_atom": 2.0, "centre_eV": -6.35, "lower_mark_eV": -8.0, "upper_mark_eV": -1.0}, "Ge 4p": {"electrons_per_atom": 1.5, "centre_eV": null, "lower_mark_eV": null, "upper_mark_eV": -1.2}, "S 3p": {"electrons_per_atom": 4.7, "centre_eV": -2.19, "lower_mark_eV": -4.9, "upper_mark_eV": -0.6}}, "shares_within_0.3_eV_of_the_valence_band_top_percent": {"S 3p": 87, "Ge 4s": 8, "Al 3p": 1, "Ge 4p": 1, "the rest": 2}, "shares_within_0.3_eV_of_the_conduction_band_bottom_percent": {"Ge 4p": 72, "S 3p": 10, "Al 3p": 4, "the rest": 14}, "shares_of_the_highest_filled_state_percent": {"S 3p": 91, "Ge 4s": 8, "the rest": 1}, "shares_of_the_lowest_empty_state_percent": {"Ge 4p": 75, "Al 3p": 7, "S 3p": 2, "the rest": 16}}, "ground_state": {"method": "r²SCAN", "program": "our DFT code", "energy_above_hull_meV_per_atom": 128, "magnetic_order": "none"}, "notes_on_the_results": {"notes": ["Part of Al 3p lies far down, among the s bands, which pull its lower mark down to −12.7 eV, and can pull its centre too, which comes out at −6.61 eV, so neither is given as a value.", "Part of Ge 4p lies far down, among the s bands, which pull its lower mark down to −9.8 eV, and can pull its centre too, which comes out at −3.19 eV, so neither is given as a value."]}, "run_times": {"this_property": ["Our DFT code, r²SCAN single point with density of states (14 atoms, 75 k-points, 726-point k-mesh for the density of states): 15 s on 16 vCPUs (AMD EPYC)."]}}